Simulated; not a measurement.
{"formula": "Ag2ZnSiTe4", "space_group": "I-42m", "property": "Raman spectrum", "method": {"name": "harmonic modes at Γ, from force constants by displacements in r²SCAN+rVV10, and Born charges and Raman tensors by perturbation theory in r²SCAN, with Placzek's formula for a powder's areas at 532 nm and 300 K, off resonance", "program": "The DFT code, with our own scripts for the modes, their symmetries and their areas", "known_error": "In our tests on 40 insulators, half of 110 measured Raman lines were met within 1.4%, and nine in ten within 7%."}, "notes": ["Strongest means of largest area. Widths aren't calculated, and a narrow line may stand taller.", "Only a few kinds of bond are examined in naming a mode's motion, so it may also stretch others.", "The values leave out spin–orbit coupling.", "The remaining notes are on the crystal's structure and ground state.", "The ground state's two gaps alone don't show whether spin–orbit coupling has inverted the bands.", "r²SCAN+rVV10 puts Cu's and Ag's filled d levels too high, so such a compound's gap is typically 0.6 to 1.1 eV too narrow, and can close.", "With spin–orbit coupling a gap in r²SCAN+rVV10 is usually too narrow, unless the bands are inverted, so it needn't be nearer the real one than the gap without."], "caution": "Some of these results are doubtful; see the notes after them.", "structure": {"cell": {"a": 6.047, "c": 12.875}, "sites": [["Ag", "4d", 0, 0.5, 0.25], ["Zn", "2a", 0, 0, 0], ["Si", "2b", 0, 0, 0.5], ["Te", "8i", 0.2402, 0.2402, 0.3837]], "relaxed_in": "r²SCAN+rVV10", "starting_structure": "a guess, made by putting other elements into a structure that a learned potential had relaxed, and scaling its cell"}, "values": {"lines_allowed_by_symmetry": 14, "strongest_line_cm-1": null, "strongest_line_percent_of_area": null, "strongest_line_efficiency_1e-9_per_cm_per_sr": null, "total_efficiency_1e-9_per_cm_per_sr": null, "lines": [{"frequency_cm-1": 33, "symmetry": "E", "area_percent_of_strongest": null, "kinetic_energy_and_motion": "Te 48%, Ag 32%, Zn 18%"}, {"frequency_cm-1": 41, "symmetry": "B1", "area_percent_of_strongest": null, "kinetic_energy_and_motion": "Ag 65%, Te 35%"}, {"frequency_cm-1": 58, "symmetry": "E", "area_percent_of_strongest": null, "kinetic_energy_and_motion": "Ag 62%, Te 35%"}, {"frequency_cm-1": 75, "symmetry": "B2", "area_percent_of_strongest": null, "kinetic_energy_and_motion": "Te 58%, Zn 34%"}, {"frequency_cm-1": 124, "symmetry": "E", "area_percent_of_strongest": null, "kinetic_energy_and_motion": "Ag 40%, Te 40%, Zn 19%"}, {"frequency_cm-1": 125, "symmetry": "B2", "area_percent_of_strongest": null, "kinetic_energy_and_motion": "Ag 72%, Te 25%"}, {"frequency_cm-1": 131, "symmetry": "A1", "area_percent_of_strongest": null, "kinetic_energy_and_motion": "Te 100%"}, {"frequency_cm-1": 138, "symmetry": "E", "area_percent_of_strongest": null, "kinetic_energy_and_motion": "Te 62%, Ag 37%"}, {"frequency_cm-1": 149, "symmetry": "A1", "area_percent_of_strongest": null, "kinetic_energy_and_motion": "Te 100%"}, {"frequency_cm-1": 157, "symmetry": "E", "area_percent_of_strongest": null, "kinetic_energy_and_motion": "Zn 54%, Te 43%; stretches Zn–Te"}, {"frequency_cm-1": 168, "symmetry": "B1", "area_percent_of_strongest": null, "kinetic_energy_and_motion": "Te 65%, Ag 35%"}, {"frequency_cm-1": 170, "symmetry": "B2", "area_percent_of_strongest": null, "kinetic_energy_and_motion": "Zn 54%, Te 45%; stretches Zn–Te"}, {"frequency_cm-1": 321, "symmetry": "E", "area_percent_of_strongest": null, "kinetic_energy_and_motion": "Si 89%; stretches Si–Te"}, {"frequency_cm-1": 348, "symmetry": "B2", "area_percent_of_strongest": null, "kinetic_energy_and_motion": "Si 88%; stretches Si–Te"}], "optical_modes_by_where_symmetry_allows_them": {"Raman": "2A1 + 2B1", "Raman and infrared": "4B2 + 6E", "neither Raman nor infrared": "A2"}, "mean_electronic_permittivity": 9.73}, "ground_state": {"method": "r²SCAN+rVV10", "program": "dft", "energy_above_hull_meV_per_atom": 34, "magnetic_order": "none"}, "notes_on_the_results": {"notes": ["In r²SCAN+rVV10 the least direct gap is only 0.49 eV, under our limit of 0.7 eV, below which a response of third order depends strongly on the gap, and may not be converged. So the lines' areas are unsettled, and nothing that rests on them counts as a value.", "Its lines under 50 cm⁻¹ aren't counted among the strongest, in the shares or in the efficiencies. They lie close to the laser's own line, and their areas go nearly as the inverse square of an unsure frequency. As calculated, and in percent of the strongest line above 50 cm⁻¹, those areas are 14 at 33 and 9 at 41 cm⁻¹.", "By the unsettled areas, the line of largest area above 50 cm⁻¹, at 149 cm⁻¹ and of symmetry A1, has an efficiency of 23381 × 10⁻⁹ per cm and steradian, and 65% of the area of all the transverse lines above 50 cm⁻¹. Together, they have 35851 × 10⁻⁹ per cm and steradian.", "In the vibration at 149 cm⁻¹, with the largest move of an atom taken as 0.1 Å, the first-order changes of length include +0.09 Å for Si–Te (2.54 Å long) and −0.05 Å for Ag–Te (2.75 Å long).", "With a least direct gap of only 0.49 eV in r²SCAN+rVV10, the Raman strengths are rough, and in our test a gap of 1.2 eV gave ZnO the wrong strongest line. They grow fast as a gap narrows, so any error in the gap shows in them, and a laser of 2.33 eV that is near the real gap, or above it, gives other strengths, by resonance.", "Polar modes are given at their transverse frequencies, with only the Raman area that is scattered within about 15 cm⁻¹ of those. Their longitudinal and oblique waves scatter at other frequencies, up to 355 cm⁻¹, and are left out of the lines, the total and the shares.", "A separate calculation of its harmonic spectrum, by frozen waves, found no imaginary mode at its own wavevectors."]}, "run_times": {"this_property": ["r²SCAN+rVV10 finite-difference Γ-point phonons with their ground state (8 atoms, 144 k-points): 58 s on 16 vCPUs (AMD EPYC).", "r²SCAN DFPT permittivity and Born charges with their ground state (8 atoms, 144 k-points, further k-points of its own for the field's response): 52 s on 16 vCPUs (AMD EPYC).", "r²SCAN DFPT Raman tensors and χ⁽²⁾ with their ground state (8 atoms, 4×4×4 k-mesh, 7×7×7 k-mesh for the density and further k-points of its own for the field's response): 18 min on 16 vCPUs (AMD EPYC).", "Together these used 5.3 vCPU-hours."]}}